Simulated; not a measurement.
{"property": "local vibrational modes of a defect", "host": "4H-SiC", "formula": "SiC", "defect": "C on a site of Si paired with Cl on a site of C", "symbol": "C_Si–Cl_C", "charge": "+1", "space_group_of_the_host": "P6_3mc", "series": ["Local modes of C on a site of Si paired with another defect, in 4H-SiC", "Local modes of C_Si–Cl_C in 4H-SiC, by charge", "Local modes of C_Si–Cl_C(+1) across hosts"], "method": "Every value is calculated by DFT, and not measured, in the plane-wave PAW program VASP 6.6.1, and is in the meta-GGA r²SCAN unless it's under another method's name. The cell has 96 sites, on the lattice of r²SCAN in our DFT code, with one mean-value k-point, a cutoff of 500 eV and the PAW files C_GW_new, Cl_GW and Si. Its charge has a uniform background, and its forces no correction for that. Each run began with a rough one in PBEsol, from neutral atoms, whose mismatch in charge can set off a BRMIX warning there. The form and spin that it starts from were the lowest at this charge in HSE06, in a search of many sites, shapes and spins in our DFT code, on an earlier build, in which this charge is stable for some Fermi levels. That leaves out states whose carrier spreads into the host's bands. Such a search misses a lower form in about 4% of cases. r²SCAN relaxed that start, and moved the light atom (C#1) by ±0.02 Å along three axes. The other force constants began as the perfect supercell's in r²SCAN, with guessed springs for new bonds. Those that a local mode needs were then calculated, by further moves along it, until at least 95% of it lay along calculated moves. That analysis is by our own code. To compare methods, the screened hybrid HSE06 and the GGAs PBEsol and RPBE were each set to relax the defect in that cell, and to move one light atom there along its stiffest axis. All keep that one lattice. Each method's own would change its values. There is no dispersion term, spin–orbit coupling, temperature or zero-point expansion of the lattice.", "lab_check": "For modes of heavier atoms, r²SCAN passed a check against 45 measured lines in semiconductors, with none in an oxide. It found no mode for one. Its harmonic values of the rest were 2.0% off on average and 9% at worst, and its changes between defects in one host were 8% off, with the right sign in 269 of the 270 that were over 3%. HSE06 was about 2% off, and PBEsol and RPBE 3 to 4% too low. Over both H and heavier atoms, 45 isotope shifts were 4.6% off. Most of the measured lines were read in abstracts, reviews and tables, and no mode in a gap of the host's bands was among them.", "known_error": "In 95 defects in oxides, nitrides and other crystals with wide gaps, a cell of about twice this size changed local modes by 0.5% on average and 2.6% at most, but for one that relaxed otherwise. A 2×2×2 k-mesh changed those of about 120 defects by 0.2% on average and 3% at most. Harder PAW files at 950 eV changed 115 defects' modes by 0.5% on average and 7% at most. Moving every atom changed three defects' by at most 0.2%. A mode near a band's edge can count as local in one cell and not in another, and one can be missed if it's weakly localised, above all in a gap, or if it lies mostly on a displaced neighbour. Under 1,000 cm⁻¹ HSE06's values, which come from its forces, are now and then rough. ", "definitions": "A local mode here lies outside the perfect crystal's phonon bands (over 1% above their top, or in a gap and 2.5% clear of them), and has at least 30% of its kinetic energy on the light atoms and their neighbours. The defect's other atoms may have modes of their own, which are given apart, and only where they were calculated and lie over 2% above the bands. The point group is that of the atoms within about 3 Å of the defect, to 0.05 Å. Modes that it makes degenerate are given as one, at their mean, since the cell's shape and its k-points can split them, and can lower the point group too. Wavenumbers are harmonic unless they're called anharmonic, and are for each element's commonest isotope. Whether a mode shows in infrared absorption or Raman scattering isn't calculated. A light atom's force constants and own wavenumbers are with every other atom held, along its three principal axes, and aren't lines of a spectrum. Its quartiles are those of the wavenumbers among which its kinetic energy along that axis is shared once all atoms move. Inside the host's bands these are rough, since they rest mostly on the perfect crystal's force constants, and are no sharp lines. A small v is a vacancy.", "structure_in_r²SCAN": {"shape": "One Cl lies on a 4-fold site of C, with 3 Si at 2.24 Å and 1 C at 2.64 Å. One C lies 0.81 Å from a 4-fold site of Si, with 3 C at 1.61 Å. Those two atoms are 2.64 Å apart.", "point_group": "Cs", "atoms_Å": {"C#1": "0.000 0.000 0.000", "C#2": "0.004 0.687 1.459", "C#3": "-1.388 -0.112 -0.815", "C#4": "1.391 -0.109 -0.812", "Cl#5": "0.005 2.492 -0.878"}, "largest_force_left_eV/Å": 0.008}, "electrons_in_r²SCAN": {"net_spin_μB": 0, "least_gap_within_one_spin_at_the_k_point_eV": 1.23, "energies_of_other_net_spins_above_it_unrelaxed_eV": {"2 μB": 1.15}}, "top_of_the_host's_phonon_bands_in_r²SCAN": "956 cm⁻¹, from the force constants of a perfect cell of 160 sites. Those lack the long-range field of the longest longitudinal optical waves, which may lie higher, or in a gap. Without that field a gap among the optical bands can also close, and a mode in it then isn't listed.", "local_modes": "In r²SCAN none was found about C#1, whose motion is shared among the host's own modes, or only weakly localised.", "light_atoms_in_r²SCAN": [{"atom": "C#1", "neighbours_Å": {"C#2": 1.613, "C#3": 1.613, "C#4": 1.614}, "principal_axes": [{"axis": "0.69 0.25 0.67", "force_constant_eV/Å²": 24.0, "own_wavenumber_cm⁻¹": 737, "quartiles_cm⁻¹": [560, 760, 900]}, {"axis": "-0.72 0.22 0.66", "force_constant_eV/Å²": 23.6, "own_wavenumber_cm⁻¹": 732, "quartiles_cm⁻¹": [560, 750, 890]}, {"axis": "-0.02 0.94 -0.34", "force_constant_eV/Å²": 11.4, "own_wavenumber_cm⁻¹": 508, "quartiles_cm⁻¹": [480, 480, 500]}]}], "own_wavenumber_of_C#1_along_its_stiffest_axis": {"by_method_cm⁻¹": {"r²SCAN": 737, "HSE06": 770, "PBEsol": 790, "RPBE": 769}, "methods'_range_as_%_of_their_mean": 6.8}, "bonds_by_method_Å": {"mean from C#1 to C#2, C#3 and C#4": {"r²SCAN": 1.613, "HSE06": 1.606, "PBEsol": 1.578, "RPBE": 1.592}}, "host_crystal": {"primitive_cell_Å": ["3.0779 0.0000 0.0000", "-1.5390 2.6655 0.0000", "0.0000 0.0000 10.0772"], "supercell_matrices": {"96 sites": [[4, 2, 0], [-2, 2, 0], [1, 2, 1]]}}, "run_times": ["r²SCAN relaxation, force constants and local modes, in VASP, in the small cell (96 atoms): 2,358 s on 16 vCPUs (AMD EPYC).", "HSE06 relaxation and displacements, in VASP, in the small cell (96 atoms): 952 s on 32 vCPUs (AMD EPYC).", "PBEsol relaxation and displacements, in VASP, in the small cell (96 atoms): 165 s on 16 vCPUs (AMD EPYC).", "RPBE relaxation and displacements, in VASP, in the small cell (96 atoms): 212 s on 16 vCPUs (AMD EPYC).", "r²SCAN single point at another spin, in VASP, in the small cell (96 atoms): 93 s on 16 vCPUs (AMD EPYC)."]}